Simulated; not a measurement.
{"material": "F-43m GaP(100) on P4/nmm SnO(001)", "family": "junctions of semiconductors and insulators", "design": {"substrate": "SnO", "film": "GaP", "fit": 1}, "method": "One abrupt interface between two stoichiometric slabs in vacuum, at 0 K, with the film strained to the substrate. Indices are on the axes of each space group's standard setting. Each crystal was relaxed beforehand in r²SCAN+rVV10 in VASP. The learned potential PET-MAD ranked its faces and endings, and with D3 chose the arrangement, and but for magnetic metals and some other magnets set the film's thinning and inner displacements and each slab's far face, which DFT holds as they are. r²SCAN+rVV10 in our DFT code (PAW, 480 eV, dipole correction) relaxed up to 6 Å on each side of the interface, and the same atoms of each slab alone, for up to three pairs of endings. The values are those of the pair with the highest work of separation less the cost of its two cuts, which is the potential's less what the bare slabs gain in DFT. Band edges are those of the unstrained bulk crystals in HSE06, plus any spin–orbit shift from r²SCAN in VASP, lined up by the atoms' potentials in each slab's middle, and followed to the interface along any field there.", "check_against_measurements": {"summary": "The valence offsets were compared with published measurements on 103 pairs, whatever face was measured, and the conduction offsets on 40, many of them derived from measured gaps. They were 0.91 and 0.93 eV off (root mean square). Half of the valence offsets were within 0.38 eV, but 19 missed by over 1 eV, and the worst by 3.9 eV. Sorted afterwards, those with a face that is said to be made neutral by a partly filled plane, or with a warning of a field, did no better than predicting no change, and those with a gap of over 6 eV were about 1.2 eV off. The work and the dipole are unchecked. About a fifth of the library was added after this comparison: most of its magnets, ordered alloys and semimetals, every crystal of over 24 atoms, and those with Pr, Nd or a noble gas.", "properties": {"valence offset": {"bar": "missed, with a mean error in a change of 0.92 eV, against a bar of 0.35 and 1.76 for predicting no change", "least_change_taken_as_resolved": "0.95 eV"}, "conduction offset": {"bar": "missed, with a mean error in a change of 0.70 eV, against a bar of 0.35 and 1.42 for predicting no change", "least_change_taken_as_resolved": "0.95 eV"}}}, "known_limit": "Our DFT code often warns that a k-mesh, which is shifted off Γ, lacks the crystal's symmetry. For 107 bulk crystals with that warning, the HSE06 gaps were within 0.1 eV of VASP's. Its effect on the slabs is untested.", "warnings": ["Nothing tests how far the two crystals would react in time, or whether this interface could be grown. Other faces, endings or oxygen contents can give very different values."], "caution": "Some of these results are doubtful; see the notes after them.", "substrate": {"formula": "SnO", "space_group": "P4/nmm", "lattice_lengths_A": [3.797, 3.797, 4.771], "face": "(001)", "cells_in_the_ending": 1, "outer_planes_before_relaxing": "Sn, O₂ at 1.2 Å, Sn at 2.3 Å", "on_the_relaxed_bare_face": "each element's outermost atom lies at a depth of 0.0 Å for Sn and 1.2 Å for O", "hse06_gap_eV": 0.24, "r2scan_rvv10_gap_without_spin_orbit_coupling_eV": -0.01, "spin_orbit_coupling_included": true, "bare_ionisation_energy_eV": 4.38, "bare_electron_affinity_eV": 4.13}, "film": {"formula": "GaP", "space_group": "F-43m", "lattice_lengths_A": [5.434, 5.434, 5.434], "face": "(100)", "cells_in_the_ending": 2, "outer_planes_before_relaxing": "Ga, P₂ at 1.4 Å, Ga₂ at 2.7 Å", "on_the_relaxed_bare_face": "each element's outermost atom lies at a depth of 0.0 Å for Ga and 0.2 Å for P", "note": "The lattice lengths are the unstrained crystal's, and the bare levels the strained film's.", "hse06_gap_eV": 2.21, "r2scan_rvv10_gap_without_spin_orbit_coupling_eV": 1.79, "spin_orbit_coupling_included": true, "bare_ionisation_energy_eV": 5.23, "bare_electron_affinity_eV": 3.02}, "fit": "2 cells of GaP(100) on 2 of SnO(001), with [001] along [110], in 28.8 Å² and 68 atoms; the film is strained by −1.2% and −1.2% in the plane and +1.1% along its normal", "values": {"valence_offset_eV": 0.15, "conduction_offset_eV": 2.12, "work_of_separation_J_per_m2": 0.66, "shortest_distance_across_A": 2.85, "interface_dipole_eV": 1.01, "alignment": "staggered (type II), with the lower conduction edge in SnO and the higher valence edge in GaP"}, "standard_errors": {"valence_offset_eV": 0.2, "conduction_offset_eV": 0.2, "interface_dipole_eV": 0.2}, "definitions": {"valence_offset_eV": "The film's valence edge less the substrate's.", "conduction_offset_eV": "The film's conduction edge less the substrate's.", "work_of_separation_J_per_m2": "The energy to part the interface into two relaxed slabs, with the film still strained.", "shortest_distance_across_A": "The shortest distance between an atom of the substrate and one of the film.", "interface_dipole_eV": "How far joining raises the film's levels against the substrate's, from where a common vacuum level puts them.", "standard_errors": "Rough allowances for tied endings, a field in a slab, charge in r²SCAN's bands or a semimetal's gap on the k-mesh. They aren't statistical, and leave out the method's own error."}, "search": ["the learned potential PET-MAD, with D3's dispersion, relaxed 32 placings of 2 pairs of endings, and has a work of separation of 0.67 J/m² for this one", "SnO ends, before relaxing and in one cell of its face, in Sn, O₂ at 1.2 Å, Sn at 2.3 Å", "GaP(100) is made neutral by a partly filled outer plane, and ends, before relaxing and in 2 cells of its face, in Ga, P₂ at 1.4 Å, Ga₂ at 2.7 Å"], "other_endings": ["in the same DFT with GaP ending in P, Ga₂ at 1.4 Å, P₂ at 2.7 Å, which ranks 0.32 J/m² behind: valence offset −0.34 eV, conduction offset +1.63 eV, dipole +1.99 eV and work of separation 0.70 J/m², with a bare ionisation energy of 6.71 eV for GaP and P–Sn nearest across (its joined cell's furthest atom, of Sn, moved 1.52 Å; less sure, for states deep in a bare slab's gap, a rearranged joined cell and the start of a reaction or of mixing)"], "bonding": "shortest distance across 2.85 Å (Ga–Sn, the film's atom first); contacts within 1.17 times their covalent radii and 0.7 Å of both atoms' shortest: Ga–Sn 6.9 per nm² at 2.85 Å", "structure": {"cell_A": [[3.797, 3.797, 0.0], [-3.797, 3.797, 0.0], [0.0, 0.0, 56.0]], "symbols": "Sn O O Sn Sn O O Sn Sn O O Sn Sn O O Sn Sn O O Sn Sn O O Sn Sn O O Sn Sn O O Sn Sn O O Sn Sn O O Sn Ga P P Ga Ga P P Ga Ga P P Ga Ga P P Ga Ga P P Ga Ga P P Ga Ga P P Ga", "substrate_atoms": 40, "positions_from_the_learned_potential_A": [[-0.0, 1.9, 7.44], [3.79, 3.8, 8.61], [1.89, 1.9, 8.61], [-1.9, 3.8, 9.76], [0.0, 1.9, 12.35], [0.0, 0.0, 13.5], [1.9, 1.9, 13.5], [-1.9, 3.8, 14.65], [0.0, 1.9, 17.12], [0.0, 0.0, 18.27], [1.9, 1.9, 18.27], [-1.9, 3.8, 19.42], [0.0, 1.9, 21.89], [0.0, 0.0, 23.04], [1.9, 1.9, 23.04], [-1.9, 3.8, 24.19], [0.01, 1.89, 26.88], [0.0, 7.59, 27.9], [-1.89, 5.69, 28.06], [-1.89, 3.79, 29.18], [-0.0, 5.7, 7.44], [-0.01, 3.8, 8.61], [1.89, 5.7, 8.61], [1.89, 3.8, 9.76], [-0.0, 5.7, 12.35], [0.0, 3.8, 13.5], [-1.9, 1.9, 13.5], [1.9, 3.8, 14.65], [-0.0, 5.7, 17.12], [0.0, 3.8, 18.27], [-1.9, 1.9, 18.27], [1.9, 3.8, 19.42], [-0.0, 5.7, 21.89], [0.0, 3.8, 23.04], [-1.9, 1.9, 23.04], [1.9, 3.8, 24.19], [0.01, 5.69, 26.88], [0.01, 3.79, 28.16], [1.9, 5.69, 28.06], [1.9, 3.79, 29.17], [1.89, 1.9, 48.56], [-0.28, 1.9, 48.4], [0.26, 5.7, 48.41], [-0.01, 3.8, 46.94], [3.78, 3.8, 46.95], [-1.91, 3.81, 45.55], [1.89, 3.79, 45.55], [1.89, 1.9, 44.18], [1.89, 5.7, 44.19], [-0.01, 1.9, 42.81], [-0.01, 5.69, 42.81], [-0.01, 3.79, 41.44], [3.79, 3.79, 41.44], [-1.9, 3.79, 40.07], [1.89, 3.79, 40.07], [1.89, 1.9, 38.69], [1.89, 5.69, 38.69], [-0.01, 1.9, 37.32], [-0.01, 5.69, 37.32], [-0.0, 3.8, 35.93], [3.79, 3.79, 35.96], [-1.92, 3.79, 34.58], [1.91, 3.79, 34.58], [1.89, 1.9, 33.19], [1.89, 5.69, 33.19], [-0.0, 2.17, 31.78], [-0.0, 5.41, 31.78], [3.79, 3.79, 31.25]], "relaxed_positions_A": [[-0.0, 1.9, 7.44], [3.79, 3.8, 8.61], [1.89, 1.9, 8.61], [-1.9, 3.8, 9.76], [0.0, 1.9, 12.35], [0.0, 0.0, 13.5], [1.9, 1.9, 13.5], [-1.9, 3.8, 14.65], [0.0, 1.9, 17.12], [0.0, 0.0, 18.27], [1.9, 1.9, 18.27], [-1.9, 3.8, 19.42], [0.0, 1.9, 21.89], [0.0, 0.0, 23.04], [1.9, 1.9, 23.04], [-1.9, 3.8, 24.19], [0.0, 1.9, 26.79], [0.0, 7.59, 27.8], [-1.9, 5.69, 27.96], [-1.89, 3.79, 29.09], [-0.0, 5.7, 7.44], [-0.01, 3.8, 8.61], [1.89, 5.7, 8.61], [1.89, 3.8, 9.76], [0.0, 5.7, 12.35], [0.0, 3.8, 13.5], [-1.9, 1.9, 13.5], [1.9, 3.8, 14.65], [0.0, 5.7, 17.12], [0.0, 3.8, 18.27], [-1.9, 1.9, 18.27], [1.9, 3.8, 19.42], [0.0, 5.7, 21.89], [0.0, 3.8, 23.04], [-1.9, 1.9, 23.04], [1.9, 3.8, 24.19], [0.0, 5.69, 26.79], [0.0, 3.79, 28.06], [1.9, 5.69, 27.96], [1.9, 3.79, 29.09], [1.89, 1.9, 48.5], [-0.28, 1.9, 48.35], [0.27, 5.7, 48.35], [-0.01, 3.8, 46.89], [3.79, 3.8, 46.89], [-1.91, 3.81, 45.5], [1.89, 3.79, 45.49], [1.9, 1.9, 44.12], [1.9, 5.7, 44.14], [-0.0, 1.9, 42.76], [-0.0, 5.69, 42.76], [-0.0, 3.79, 41.39], [3.8, 3.79, 41.39], [-1.9, 3.79, 40.01], [1.9, 3.79, 40.01], [1.9, 1.9, 38.64], [1.9, 5.69, 38.64], [-0.0, 1.9, 37.26], [-0.0, 5.69, 37.26], [-0.0, 3.79, 35.88], [3.8, 3.79, 35.9], [-1.92, 3.79, 34.52], [1.91, 3.79, 34.52], [1.9, 1.9, 33.13], [1.9, 5.69, 33.13], [-0.0, 2.18, 31.7], [-0.0, 5.41, 31.7], [3.79, 3.79, 31.21]], "largest_force_eV_per_A": 0.058}, "notes_on_the_results": {"warnings": ["r²SCAN all but closes SnO's gap, so its edges are less sure.", "GaP's bare levels, and so the dipole, are those of its partly filled plane, and may be far from a real surface's. So may the line-up, where the crystals hardly bond.", "In r²SCAN's narrower gaps the two crystals' bands overlap, so charge that passes between them may make the offsets too small."]}, "run_times": ["structure search with the learned potential PET-MAD and D3 (68 atoms): 136 s on 16 vCPUs (AMD EPYC).", "r²SCAN+rVV10 potentials and edges of a bulk crystal in our DFT code, 2 runs (2 to 4 atoms): 3 to 7 s each on 16 vCPUs (AMD EPYC, Intel Xeon).", "HSE06 band edges of a bulk crystal in our DFT code, 2 runs (2 to 4 atoms): 8 s each on 16 vCPUs (AMD EPYC, Intel Xeon).", "r²SCAN+rVV10 relaxation of a slab in our DFT code, 5 runs (28 to 68 atoms): 45 to 355 s each on 16 vCPUs (Intel Xeon).", "r²SCAN+rVV10 single point of a slab in our DFT code, 5 runs (28 to 68 atoms): 27 to 68 s each on 16 vCPUs (AMD EPYC, Intel Xeon)."]}